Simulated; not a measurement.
{"material": "Fm-3m Ir(110) on F-43m TmNiSb(110)", "family": "metals on semiconductors and insulators", "design": {"substrate": "TmNiSb", "film": "Ir", "fit": 1}, "method": "One abrupt interface between two stoichiometric slabs in vacuum, at 0 K, with the film strained to the substrate. Indices are on the axes of each space group's standard setting. Each crystal was relaxed beforehand in r²SCAN+rVV10 in VASP. The learned potential PET-MAD ranked its faces and endings, and with D3 chose the arrangement, and but for magnetic metals and some other magnets set the film's thinning and inner displacements and each slab's far face, which DFT holds as they are. r²SCAN+rVV10 in our DFT code (PAW, 480 eV, dipole correction) relaxed up to 6 Å on each side of the interface, and the same atoms of each slab alone, for up to three pairs of endings. The values are those of the pair with the highest work of separation less the cost of its two cuts, which is the potential's less what the bare slabs gain in DFT. Band edges are those of the unstrained bulk crystals in HSE06, plus any spin–orbit shift from r²SCAN in VASP, lined up by the atoms' potentials in each slab's middle, and followed to the interface along any field there.", "check_against_measurements": {"summary": "The barriers were compared with published measurements on 249 pairs, whatever face was measured and with a pair's two barriers related by its measured gap, and were 0.45 eV off for electrons and 0.53 for holes (root mean square), with the largest misses on wide gaps. Their differences between two substrates under one metal beat predicting none, though for electrons only narrowly without the gaps of over 5 eV, but those between two metals on one substrate didn't: they were 0.44 eV off against 0.38, though 70% of those measured at 0.2 eV or more had the right sign. The works were compared with those of 62 pairs, mostly from liquid drops on ceramics or glass and then raised by 28% (the median by which the solid metals' calculated surface energies exceed their liquids' measured surface tensions), and were 0.76 J/m² too high on average, most of all on nitrides, SiC and diamond, and their differences were worse than predicting none (1.04 against 0.54 J/m²). The dipole is unchecked. Where two metals' barriers were calculated to differ by 0.65 eV or more, the measured difference was typically a third of that, so a ranking of metals is the calculation's, and may not hold in real contacts. The 25 electron barriers that were calculated at 0.6 eV or less, with 1.5 eV or more for holes, were 0.5 eV too low on average. About a fifth of the library was added after this comparison: most of its magnets, ordered alloys and semimetals, every crystal of over 24 atoms, and those with Pr, Nd or a noble gas. Eleven electron barriers with those metals, seven of them Cr's, were then 0.77 eV off, or 0.43 without Cr on BN, which was 2.2 eV too low. Three more were stopped unfinished.", "properties": {"electron barrier": {"bar": "missed, with an error in a change of substrate of 0.63 eV, against a bar of 0.40 and 1.31 for predicting no change", "least_change_taken_as_resolved": "0.65 eV"}, "hole barrier": {"bar": "missed, with an error in a change of substrate of 0.80 eV, against a bar of 0.40 and 1.71 for predicting no change", "least_change_taken_as_resolved": "0.8 eV"}}, "failed": {"a barrier's change between two metals on one substrate": "an error of 0.44 eV, against a bar of 0.40 and 0.38 for predicting no change", "work of separation": "an error in a change of 1.04 J/m², against a bar of 0.45 and 0.54 for predicting no change"}}, "known_limit": "Against measurements of liquid metals on crystals with a gap, this method's works of separation did worse than predicting no change. They are those of ideal, clean faces, and can be many times the measured ones, above all on diamond, SiC and nitrides. Where our DFT code holds a lanthanide's 4f shell in the core, it uses pslibrary's PAW files with an added f projector. That projector was set by agreement with VASP, so a repeat in VASP isn't wholly independent.", "warnings": ["The 4f electrons of Tm are held in the core, as for a trivalent atom, by pslibrary's PAW files with an added f projector that was set by agreement with VASP.", "Nothing tests how far the two crystals would react in time, or whether this interface could be grown. Other faces, endings or oxygen contents can give very different values."], "substrate": {"formula": "TmNiSb", "space_group": "F-43m", "lattice_lengths_A": [6.233, 6.233, 6.233], "face": "(110)", "cells_in_the_ending": 1, "outer_planes_before_relaxing": "TmNiSb, TmNiSb at 2.2 Å", "on_the_relaxed_bare_face": "each element's outermost atom lies at a depth of 0.0 Å for Sb, 0.1 Å for Tm and 0.3 Å for Ni", "hse06_gap_eV": 0.38, "r2scan_rvv10_gap_without_spin_orbit_coupling_eV": 0.36, "spin_orbit_coupling_included": true, "bare_ionisation_energy_eV": 3.91, "bare_electron_affinity_eV": 3.53}, "film": {"formula": "Ir", "space_group": "Fm-3m", "lattice_lengths_A": [3.833, 3.833, 3.833], "face": "(110)", "cells_in_the_ending": 1, "outer_planes_before_relaxing": "Ir, Ir at 1.4 Å, Ir at 2.7 Å", "note": "The lattice lengths are the unstrained crystal's, and the bare levels the strained film's.", "bare_work_function_eV": 5.11}, "fit": "8 cells of Ir(110) on 3 of TmNiSb(110), with [001] along [1-1-2], in 82.4 Å² and 162 atoms; the film is strained by −0.4% and −0.4% in the plane and +0.4% along its normal", "values": {"electron_barrier_eV": 0.22, "hole_barrier_eV": 0.16, "work_of_separation_J_per_m2": 3.74, "shortest_distance_across_A": 2.45, "interface_dipole_eV": 1.36}, "standard_errors": {}, "definitions": {"electron_barrier_eV": "The substrate's conduction edge less the Fermi level.", "hole_barrier_eV": "The Fermi level less the substrate's valence edge.", "work_of_separation_J_per_m2": "The energy to part the interface into two relaxed slabs, with the film still strained.", "shortest_distance_across_A": "The shortest distance between an atom of the substrate and one of the film.", "interface_dipole_eV": "How far joining raises the film's levels against the substrate's, from where a common vacuum level puts them."}, "search": ["the learned potential PET-MAD, with D3's dispersion, relaxed 32 placings, and has a work of separation of 3.42 J/m² for this one", "TmNiSb ends, before relaxing and in one cell of its face, in TmNiSb, TmNiSb at 2.2 Å", "the potential has no spin, and was given Y in place of Tm"], "other_endings": [], "bonding": "shortest distance across 2.45 Å (Ir–Ni, the film's atom first); contacts within 1.17 times their covalent radii and 0.7 Å of both atoms' shortest: Ir–Ni 7.3 per nm² at 2.45–2.70 Å, Ir–Sb 7.3 per nm² at 2.58–2.92 Å, Ir–Tm 12.1 per nm² at 2.63–3.21 Å", "structure": {"cell_A": [[4.408, 6.233, 0.0], [-8.815, 6.233, 0.0], [0.0, 0.0, 46.08]], "symbols": "Tm Ni Sb Tm Ni Sb Tm Ni Sb Tm Ni Sb Tm Ni Sb Tm Ni Sb Tm Ni Sb Tm Ni Sb Tm Ni Sb Tm Ni Sb Tm Ni Sb Tm Ni Sb Tm Ni Sb Tm Ni Sb Tm Ni Sb Tm Ni Sb Tm Ni Sb Tm Ni Sb Tm Ni Sb Tm Ni Sb Tm Ni Sb Tm Ni Sb Tm Ni Sb Tm Ni Sb Tm Ni Sb Tm Ni Sb Tm Ni Sb Tm Ni Sb Tm Ni Sb Tm Ni Sb Ir Ir Ir Ir Ir Ir Ir Ir Ir Ir Ir Ir Ir Ir Ir Ir Ir Ir Ir Ir Ir Ir Ir Ir Ir Ir Ir Ir Ir Ir Ir Ir Ir Ir Ir Ir Ir Ir Ir Ir Ir Ir Ir Ir Ir Ir Ir Ir Ir Ir Ir Ir Ir Ir Ir Ir Ir Ir Ir Ir Ir Ir Ir Ir Ir Ir Ir Ir Ir Ir Ir Ir", "substrate_atoms": 90, "positions_from_the_learned_potential_A": [[-2.21, 9.4, 6.6], [-0.0, 7.72, 6.8], [-6.61, 6.29, 6.55], [-4.41, 6.24, 8.88], [-2.2, 10.88, 8.87], [-4.41, 9.36, 8.85], [-2.2, 9.35, 11.12], [-4.41, 7.79, 11.12], [-2.2, 6.23, 11.12], [-0.0, 6.23, 13.33], [-2.2, 10.91, 13.33], [-4.41, 9.35, 13.33], [-2.2, 9.35, 15.53], [-4.41, 7.79, 15.53], [-2.2, 6.23, 15.53], [-4.41, 6.23, 17.73], [-2.2, 10.91, 17.73], [-0.0, 9.35, 17.73], [-2.2, 9.35, 19.94], [-0.0, 7.79, 19.94], [-2.2, 6.23, 19.94], [-4.44, 6.24, 22.18], [-2.2, 10.9, 22.18], [-4.39, 9.35, 22.17], [-2.17, 9.4, 24.43], [-4.4, 7.81, 24.41], [-2.24, 6.24, 24.32], [-4.03, 6.46, 26.87], [-2.22, 10.88, 26.81], [-4.46, 9.52, 26.5], [2.2, 3.17, 6.6], [-4.41, 7.72, 6.8], [2.2, 6.29, 6.55], [0.0, 0.0, 8.88], [2.2, 4.65, 8.87], [-0.0, 3.13, 8.85], [-6.61, 9.35, 11.12], [0.0, 1.56, 11.12], [-6.61, 6.23, 11.12], [-4.41, 6.23, 13.33], [2.2, 4.67, 13.33], [0.0, 3.12, 13.33], [2.2, 3.12, 15.53], [0.0, 1.56, 15.53], [-6.61, 6.23, 15.53], [0.0, 0.0, 17.73], [2.2, 4.67, 17.73], [-4.41, 9.35, 17.73], [2.2, 3.12, 19.94], [-4.41, 7.79, 19.94], [-6.61, 6.23, 19.94], [-8.79, 6.24, 22.21], [2.21, 4.68, 22.15], [-0.03, 3.11, 22.18], [2.2, 3.13, 24.34], [0.01, 1.52, 24.45], [-6.57, 6.25, 24.54], [-0.05, 0.06, 26.86], [2.13, 4.74, 26.65], [0.22, 3.07, 26.62], [-2.21, 3.17, 6.6], [-0.0, 1.49, 6.8], [-2.2, 6.29, 6.55], [0.0, 6.24, 8.88], [-2.2, 4.65, 8.87], [-4.41, 3.13, 8.85], [-2.2, 3.12, 11.12], [-0.0, 7.79, 11.12], [2.2, 6.23, 11.12], [-0.0, 0.0, 13.33], [-2.2, 4.67, 13.33], [0.0, 9.35, 13.33], [-2.2, 3.12, 15.53], [-0.0, 7.79, 15.53], [2.2, 6.23, 15.53], [0.0, 6.23, 17.73], [-2.2, 4.67, 17.73], [-0.0, 3.12, 17.73], [-2.2, 3.12, 19.94], [-0.0, 1.56, 19.94], [2.2, 6.23, 19.94], [0.02, 6.24, 22.17], [-2.21, 4.67, 22.18], [-4.4, 3.13, 22.17], [-2.22, 3.1, 24.48], [0.0, 7.8, 24.36], [2.21, 6.23, 24.44], [-0.19, 6.19, 26.56], [-2.07, 4.26, 26.81], [-0.18, 9.31, 26.84], [-7.79, 7.63, 39.53], [1.03, 3.73, 38.33], [-7.79, 7.63, 36.93], [1.02, 3.73, 35.55], [-7.79, 7.63, 34.22], [1.02, 3.73, 32.87], [-7.77, 7.63, 31.5], [1.0, 3.76, 30.16], [1.06, 1.51, 28.87], [-5.58, 10.74, 39.53], [3.23, 6.85, 38.33], [-5.59, 10.74, 36.93], [3.23, 6.85, 35.55], [-5.59, 10.74, 34.22], [3.23, 6.86, 32.86], [-5.61, 10.74, 31.49], [3.26, 6.87, 30.1], [-5.61, 10.66, 28.84], [-1.18, 2.95, 39.53], [-1.18, 5.29, 38.33], [-1.18, 2.95, 36.93], [-1.18, 5.29, 35.55], [-1.18, 2.95, 34.22], [-1.19, 5.29, 32.85], [-1.19, 2.95, 31.47], [-1.16, 5.32, 30.08], [-1.23, 2.98, 28.82], [1.03, 6.07, 39.53], [1.03, 8.41, 38.33], [1.02, 6.07, 36.93], [1.02, 8.41, 35.55], [1.02, 6.07, 34.22], [1.02, 8.41, 32.86], [1.02, 6.09, 31.53], [1.01, 8.37, 30.13], [1.15, 6.03, 28.87], [-3.38, 4.51, 39.53], [-3.38, 6.85, 38.33], [-3.38, 4.51, 36.93], [-3.39, 6.85, 35.55], [-3.38, 4.51, 34.22], [-3.38, 6.85, 32.86], [-3.38, 4.52, 31.48], [-3.39, 6.84, 30.01], [-3.41, 4.49, 28.85], [-1.18, 7.63, 39.53], [-1.18, 9.96, 38.33], [-1.18, 7.63, 36.93], [-1.18, 9.96, 35.55], [-1.18, 7.63, 34.22], [-1.18, 9.96, 32.87], [-1.2, 7.61, 31.48], [-1.18, 9.97, 30.14], [-1.14, 7.65, 28.78], [-5.58, 6.07, 39.53], [-5.59, 8.41, 38.33], [-5.59, 6.07, 36.93], [-5.59, 8.41, 35.55], [-5.59, 6.07, 34.22], [-5.58, 8.4, 32.86], [-5.59, 6.05, 31.51], [-5.55, 8.38, 30.13], [-5.74, 6.06, 28.86], [-3.38, 9.18, 39.53], [-3.38, 11.52, 38.33], [-3.38, 9.19, 36.93], [-3.39, 11.52, 35.55], [-3.38, 9.19, 34.22], [-3.39, 11.52, 32.86], [-3.38, 9.18, 31.48], [-3.44, 11.51, 30.12], [-3.31, 9.18, 28.79]], "relaxed_positions_A": [[-2.21, 9.4, 6.6], [-0.0, 7.72, 6.8], [-6.61, 6.29, 6.55], [-4.41, 6.24, 8.88], [-2.2, 10.88, 8.87], [-4.41, 9.36, 8.85], [-2.2, 9.35, 11.12], [-4.41, 7.79, 11.12], [-2.2, 6.23, 11.12], [0.0, 6.23, 13.33], [-2.2, 10.91, 13.33], [-4.41, 9.35, 13.33], [-2.2, 9.35, 15.53], [-4.41, 7.79, 15.53], [-2.2, 6.23, 15.53], [-4.41, 6.23, 17.73], [-2.2, 10.91, 17.73], [0.0, 9.35, 17.73], [-2.2, 9.35, 19.94], [0.0, 7.79, 19.94], [-2.2, 6.23, 19.94], [-4.46, 6.25, 22.17], [-2.21, 10.91, 22.17], [-4.39, 9.35, 22.13], [-2.19, 9.41, 24.38], [-4.4, 7.82, 24.38], [-2.26, 6.22, 24.29], [-3.69, 6.75, 26.96], [-2.37, 10.99, 26.78], [-4.51, 9.64, 26.34], [2.2, 3.17, 6.6], [-4.41, 7.72, 6.8], [2.2, 6.29, 6.55], [0.0, 0.0, 8.88], [2.2, 4.65, 8.87], [-0.0, 3.13, 8.85], [-6.61, 9.35, 11.12], [0.0, 1.56, 11.12], [-6.61, 6.23, 11.12], [-4.41, 6.23, 13.33], [2.2, 4.67, 13.33], [0.0, 3.12, 13.33], [2.2, 3.12, 15.53], [0.0, 1.56, 15.53], [-6.61, 6.23, 15.53], [0.0, 0.0, 17.73], [2.2, 4.67, 17.73], [-4.41, 9.35, 17.73], [2.2, 3.12, 19.94], [-4.41, 7.79, 19.94], [-6.61, 6.23, 19.94], [-8.79, 6.23, 22.16], [2.2, 4.69, 22.1], [-0.04, 3.11, 22.14], [2.18, 3.09, 24.22], [-0.03, 1.54, 24.34], [-6.61, 6.26, 24.53], [-0.36, 0.21, 26.81], [2.1, 4.72, 26.47], [0.21, 3.11, 26.44], [-2.21, 3.17, 6.6], [-0.0, 1.49, 6.8], [-2.2, 6.29, 6.55], [0.0, 6.24, 8.88], [-2.2, 4.65, 8.87], [-4.41, 3.13, 8.85], [-2.2, 3.12, 11.12], [0.0, 7.79, 11.12], [2.2, 6.23, 11.12], [0.0, 0.0, 13.33], [-2.2, 4.67, 13.33], [0.0, 9.35, 13.33], [-2.2, 3.12, 15.53], [0.0, 7.79, 15.53], [2.2, 6.23, 15.53], [0.0, 6.23, 17.73], [-2.2, 4.67, 17.73], [0.0, 3.12, 17.73], [-2.2, 3.12, 19.94], [0.0, 1.56, 19.94], [2.2, 6.23, 19.94], [-0.01, 6.24, 22.13], [-2.23, 4.67, 22.15], [-4.42, 3.13, 22.13], [-2.25, 3.09, 24.41], [-0.04, 7.81, 24.27], [2.18, 6.23, 24.31], [-0.13, 6.23, 26.43], [-2.03, 4.45, 26.58], [-0.28, 9.4, 26.79], [-7.71, 7.6, 39.35], [1.11, 3.71, 38.15], [-7.71, 7.61, 36.75], [1.1, 3.71, 35.37], [-7.71, 7.61, 34.05], [1.1, 3.71, 32.68], [-7.7, 7.61, 31.32], [1.08, 3.72, 29.97], [1.15, 1.44, 28.64], [-5.5, 10.72, 39.35], [3.31, 6.83, 38.15], [-5.51, 10.72, 36.75], [3.31, 6.83, 35.37], [-5.51, 10.72, 34.05], [3.31, 6.83, 32.68], [-5.52, 10.72, 31.32], [3.35, 6.85, 29.92], [-5.52, 10.68, 28.69], [-1.09, 2.93, 39.35], [-1.1, 5.27, 38.15], [-1.1, 2.93, 36.75], [-1.1, 5.27, 35.37], [-1.1, 2.93, 34.05], [-1.11, 5.27, 32.67], [-1.1, 2.93, 31.29], [-1.07, 5.29, 29.91], [-1.17, 2.95, 28.61], [1.11, 6.05, 39.35], [1.11, 8.38, 38.15], [1.1, 6.05, 36.75], [1.1, 8.38, 35.37], [1.1, 6.05, 34.05], [1.11, 8.39, 32.68], [1.1, 6.05, 31.34], [1.1, 8.35, 29.99], [1.22, 6.01, 28.67], [-3.3, 4.49, 39.35], [-3.3, 6.83, 38.15], [-3.3, 4.49, 36.75], [-3.3, 6.83, 35.37], [-3.3, 4.49, 34.05], [-3.3, 6.82, 32.69], [-3.3, 4.49, 31.31], [-3.3, 6.82, 29.89], [-3.34, 4.46, 28.65], [-1.09, 7.6, 39.35], [-1.1, 9.94, 38.15], [-1.1, 7.61, 36.75], [-1.1, 9.94, 35.37], [-1.1, 7.61, 34.05], [-1.1, 9.94, 32.68], [-1.1, 7.6, 31.32], [-1.1, 9.95, 30.0], [-1.09, 7.63, 28.61], [-5.5, 6.05, 39.35], [-5.5, 8.38, 38.15], [-5.51, 6.05, 36.75], [-5.51, 8.38, 35.37], [-5.51, 6.05, 34.05], [-5.51, 8.39, 32.68], [-5.5, 6.04, 31.33], [-5.46, 8.35, 29.95], [-5.59, 6.02, 28.68], [-3.3, 9.16, 39.35], [-3.3, 11.5, 38.15], [-3.3, 9.16, 36.75], [-3.3, 11.5, 35.37], [-3.3, 9.16, 34.05], [-3.31, 11.5, 32.68], [-3.3, 9.16, 31.3], [-3.34, 11.52, 29.97], [-3.25, 9.2, 28.59]], "largest_force_eV_per_A": 0.051}, "run_times": ["structure search with the learned potential PET-MAD and D3 (162 atoms): 223 s on 16 vCPUs (Intel Xeon).", "r²SCAN+rVV10 potentials and edges of a bulk crystal in our DFT code (3 atoms): 7 s on 16 vCPUs (AMD EPYC).", "HSE06 band edges of a bulk crystal in our DFT code (3 atoms): 15 s on 16 vCPUs (AMD EPYC).", "r²SCAN+rVV10 relaxation of a slab in our DFT code, 3 runs (72 to 162 atoms): 69 to 763 s each on 16 vCPUs (AMD EPYC, Intel Xeon).", "r²SCAN+rVV10 single point of a slab in our DFT code (162 atoms): 397 s on 60 vCPUs (AMD EPYC).", "r²SCAN+rVV10 single point of a slab in our DFT code, 2 runs (72 to 90 atoms): 136 to 214 s each on 16 vCPUs (Intel Xeon)."]}